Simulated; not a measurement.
{"material": "amorphous Si₆₅Sc₂₅Ta₁₀ oxide", "family": "silicate, aluminate and oxynitride glasses", "design": {"Al": 0, "Mg": 0, "Sr": 0, "La": 0, "Y": 0, "Sc": 25, "Ta": 10, "Ti": 0, "nitrogen": 0}, "nominal_atomic_percent": {"Si": 22.22, "Sc": 8.55, "Ta": 3.42, "O": 65.81}, "method": "One small cell of this glass, which a learned potential quenched from the melt. r²SCAN in the DFT code relaxed the atoms without spin, in a cell whose volume the potential had set, and HSE06 was run on the result. A gap lies between a cell's highest filled and lowest empty levels at Γ, so tail and defect states count. The formation energy is from the elements' crystals and O₂ and N₂ molecules, with no correction. The quench is many orders of magnitude faster than any real melt's, and the glass has no hydrogen or pores, so a deposited film may be denser or lighter. This composition may crystallise or unmix when it is really melted.", "check_against_measurements": "None of these values has been checked against measurements.", "atoms_in_the_cell": {"O": 54, "Sc": 7, "Si": 18, "Ta": 3}, "shows_crystalline_order": false, "formation_energy_ev_per_atom": -3.078, "r2scan_gap_ev": 4.072, "hse06_gap_ev": 5.219, "relaxation": {"converged": true, "steps": 10, "energy_change_ev": -0.175, "largest_force_left_ev_per_angstrom": 0.019}, "structure_from_the_learned_potential": {"cubic_cell_side_angstrom": 10.581, "positions_angstrom": {"O": [[6.562, 1.113, 6.906], [2.535, 2.949, 9.071], [6.241, 8.875, 5.751], [0.181, 9.586, 9.972], [9.063, 4.652, 10.018], [4.438, 7.203, 9.97], [0.293, 8.132, 3.165], [4.68, 3.427, 3.267], [6.678, 5.677, 10.056], [8.801, 6.791, 4.098], [9.053, 9.941, 4.404], [4.296, 4.927, 9.023], [10.103, 2.112, 9.394], [4.919, 9.548, 8.081], [0.894, 1.409, 5.351], [8.404, 8.794, 2.221], [7.676, 2.656, 8.836], [7.748, 0.826, 2.61], [8.333, 6.222, 1.539], [3.226, 0.393, 6.241], [8.534, 9.798, 8.613], [1.551, 1.342, 0.419], [6.229, 2.697, 1.338], [2.848, 8.007, 2.589], [1.128, 9.379, 5.476], [2.607, 9.219, 0.276], [4.351, 3.058, 7.077], [10.212, 0.201, 2.027], [9.191, 8.454, 6.48], [4.628, 9.827, 1.595], [0.763, 6.69, 5.667], [2.501, 3.441, 4.825], [0.977, 2.305, 2.874], [3.655, 2.691, 0.907], [4.757, 4.983, 1.074], [0.978, 7.302, 0.795], [7.986, 3.401, 6.285], [3.927, 0.843, 9.559], [6.721, 9.083, 10.352], [6.285, 5.216, 5.09], [4.585, 7.251, 6.822], [3.655, 5.797, 4.777], [6.921, 7.852, 8.026], [8.732, 7.314, 9.769], [8.673, 2.484, 0.831], [6.401, 7.269, 3.078], [9.066, 1.081, 7.101], [0.158, 4.031, 4.788], [2.207, 10.579, 2.56], [2.51, 5.014, 7.236], [1.715, 7.733, 8.845], [1.521, 5.809, 3.066], [1.028, 0.203, 7.646], [7.965, 3.407, 3.26]], "Sc": [[4.804, 9.415, 10.233], [3.231, 6.735, 8.227], [8.224, 4.616, 4.742], [7.988, 9.995, 6.228], [5.428, 6.968, 4.736], [4.571, 0.946, 7.527], [4.667, 3.973, 5.093]], "Si": [[7.645, 2.374, 2.083], [1.067, 2.703, 4.438], [8.849, 3.042, 9.924], [7.748, 8.517, 9.282], [1.651, 0.187, 6.119], [7.797, 2.158, 7.26], [5.652, 8.412, 7.203], [3.381, 3.905, 8.067], [5.089, 5.735, 10.268], [1.391, 7.273, 2.372], [1.296, 8.424, 10.221], [3.122, 9.443, 1.864], [8.865, 10.24, 2.789], [1.054, 0.975, 1.945], [8.22, 5.961, 10.522], [7.966, 7.3, 2.732], [2.93, 1.908, 10.298], [4.839, 3.449, 1.688]], "Ta": [[10.286, 8.175, 5.024], [10.135, 0.342, 8.738], [1.813, 5.329, 4.891]]}}, "structure_relaxed_by_dft": {"cubic_cell_side_angstrom": 10.581, "positions_angstrom": {"O": [[6.554, 1.147, 6.838], [2.546, 2.956, 9.089], [6.275, 8.867, 5.753], [0.226, 9.585, 9.951], [9.071, 4.62, 10.042], [4.434, 7.177, 9.955], [0.289, 8.189, 3.161], [4.722, 3.427, 3.281], [6.692, 5.665, 10.084], [8.784, 6.873, 4.132], [9.092, 9.931, 4.326], [4.318, 4.914, 9.021], [10.065, 2.036, 9.402], [5.004, 9.563, 8.107], [0.874, 1.406, 5.33], [8.394, 8.788, 2.159], [7.681, 2.663, 8.816], [7.749, 0.815, 2.607], [8.32, 6.194, 1.572], [3.207, 0.411, 6.243], [8.475, 9.819, 8.798], [1.581, 1.338, 0.422], [6.228, 2.695, 1.335], [2.843, 8.026, 2.606], [1.151, 9.383, 5.439], [2.63, 9.233, 0.303], [4.346, 3.031, 7.087], [10.219, 0.209, 1.971], [9.208, 8.659, 6.485], [4.646, 9.827, 1.641], [0.697, 6.68, 5.657], [2.487, 3.456, 4.804], [0.96, 2.309, 2.862], [3.665, 2.678, 0.932], [4.768, 4.986, 1.087], [0.991, 7.322, 0.791], [8.028, 3.384, 6.265], [3.951, 0.852, 9.564], [6.684, 8.924, 10.418], [6.24, 5.226, 5.101], [4.604, 7.279, 6.819], [3.612, 5.792, 4.779], [6.949, 7.818, 8.032], [8.749, 7.277, 9.799], [8.665, 2.469, 0.84], [6.398, 7.285, 3.098], [9.025, 1.039, 7.105], [0.151, 4.035, 4.763], [2.201, 0.009, 2.583], [2.538, 5.004, 7.241], [1.788, 7.762, 8.841], [1.475, 5.851, 3.071], [0.995, 0.194, 7.623], [7.955, 3.394, 3.267]], "Sc": [[4.822, 9.388, 10.276], [3.27, 6.71, 8.218], [8.178, 4.6, 4.743], [7.945, 10.084, 6.033], [5.399, 6.966, 4.718], [4.575, 0.919, 7.537], [4.614, 3.975, 5.089]], "Si": [[7.632, 2.363, 2.083], [1.065, 2.708, 4.425], [8.837, 3.012, 9.927], [7.731, 8.457, 9.32], [1.633, 0.194, 6.11], [7.792, 2.158, 7.249], [5.695, 8.411, 7.209], [3.396, 3.893, 8.075], [5.098, 5.724, 10.271], [1.374, 7.329, 2.373], [1.346, 8.434, 10.215], [3.136, 9.464, 1.89], [8.878, 10.227, 2.714], [1.068, 0.978, 1.937], [8.232, 5.932, 10.552], [7.962, 7.313, 2.733], [2.951, 1.91, 10.301], [4.847, 3.458, 1.699]], "Ta": [[10.274, 8.212, 5.029], [10.083, 0.281, 8.718], [1.759, 5.34, 4.861]]}}, "run_times": ["a learned potential's quench at 7 K/ps in LAMMPS, 4 melts to a run, 4 runs (400 to 401 atoms): 4,106 to 4,189 s each on 4 vCPUs (AMD EPYC).", "a learned potential's quench of 6 small cells in LAMMPS (82 atoms): 161 s on 4 vCPUs (Intel Xeon).", "r²SCAN relaxation, 6 runs (82 atoms): 61 to 133 s each on 16 vCPUs (Intel Xeon).", "r²SCAN single point, 6 runs (82 atoms): 11 to 18 s each on 16 vCPUs (Intel Xeon).", "HSE06 single point, 6 runs (82 atoms): 25 to 54 s each on 16 vCPUs (Intel Xeon)."]}